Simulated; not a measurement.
{"material": "Cmc2₁ Ag₅SbS₄(010) on Fm-3m PbSe(111)", "family": "junctions of semiconductors and insulators", "design": {"substrate": "PbSe", "film": "Ag5SbS4", "fit": 1}, "method": "One abrupt interface between two stoichiometric slabs in vacuum, at 0 K, with the film strained to the substrate. Indices are on the axes of each space group's standard setting. Each crystal was relaxed beforehand in r²SCAN+rVV10 in VASP. The learned potential PET-MAD ranked its faces and endings, and with D3 chose the arrangement, and but for magnetic metals and some other magnets set the film's thinning and inner displacements and each slab's far face, which DFT holds as they are. r²SCAN+rVV10 in our DFT code (PAW, 480 eV, dipole correction) relaxed up to 6 Å on each side of the interface, and the same atoms of each slab alone, for up to three pairs of endings. The values are those of the pair with the highest work of separation less the cost of its two cuts, which is the potential's less what the bare slabs gain in DFT. Band edges are those of the unstrained bulk crystals in HSE06, plus any spin–orbit shift, lined up by the atoms' potentials in each slab's middle, and followed to the interface along any field there. The spin–orbit shifts of PbSe are HSE06's own, on that build. They're how far the whole zone's edges move, against the mean potential, when the coupling is turned on. The spin–orbit shifts of Ag₅SbS₄ are from r²SCAN in VASP.", "check_against_measurements": {"summary": "The valence offsets were compared with published measurements on 103 pairs, whatever face was measured, and the conduction offsets on 40, many of them derived from measured gaps. They were 0.91 and 0.93 eV off (root mean square). Half of the valence offsets were within 0.38 eV, but 19 missed by over 1 eV, and the worst by 3.9 eV. Sorted afterwards, those with a face that is said to be made neutral by a partly filled plane, or with a warning of a field, did no better than predicting no change, and those with a gap of over 6 eV were about 1.2 eV off. The work and the dipole are unchecked. About a fifth of the library was added after this comparison: most of its magnets, ordered alloys and semimetals, every crystal of over 24 atoms, and those with Pr, Nd or a noble gas.", "properties": {"valence offset": {"bar": "missed, with a mean error in a change of 0.92 eV, against a bar of 0.35 and 1.76 for predicting no change", "least_change_taken_as_resolved": "0.95 eV"}, "conduction offset": {"bar": "missed, with a mean error in a change of 0.70 eV, against a bar of 0.35 and 1.42 for predicting no change", "least_change_taken_as_resolved": "0.95 eV"}}}, "known_limit": "Our DFT code often warns that a k-mesh, which is shifted off Γ, lacks the crystal's symmetry. For 107 bulk crystals with that warning, the HSE06 gaps were within 0.1 eV of VASP's. Its effect on the slabs is untested.", "warnings": ["Nothing tests how far the two crystals would react in time, or whether this interface could be grown. Other faces, endings or oxygen contents can give very different values."], "caution": "Some of these results are doubtful; see the notes after them.", "substrate": {"formula": "PbSe", "space_group": "Fm-3m", "lattice_lengths_A": [6.145, 6.145, 6.145], "face": "(111)", "cells_in_the_ending": 2, "outer_planes_before_relaxing": "Pb, Se₂ at 1.8 Å", "on_the_relaxed_bare_face": "each element's outermost atom lies at a depth of 0.0 Å for Pb and 1.3 Å for Se", "hse06_gap_eV": 0.15, "r2scan_rvv10_gap_without_spin_orbit_coupling_eV": 0.57, "spin_orbit_coupling_included": true, "bare_ionisation_energy_eV": 4.08, "bare_electron_affinity_eV": 3.93}, "film": {"formula": "Ag5SbS4", "space_group": "Cmc2_1", "lattice_lengths_A": [7.787, 12.319, 8.581], "face": "(010)", "cells_in_the_ending": 1, "outer_planes_before_relaxing": "S₂, Sb at 0.8 Å, Ag₃ at 1.3 Å, Ag₂ at 2.1 Å", "on_the_relaxed_bare_face": "each element's outermost atom lies at a depth of 0.0 Å for S, 0.8 Å for Sb and 1.3 Å for Ag", "note": "The lattice lengths are the unstrained crystal's, and the bare levels the strained film's.", "hse06_gap_eV": 1.48, "r2scan_rvv10_gap_without_spin_orbit_coupling_eV": 1.01, "spin_orbit_coupling_included": true, "bare_ionisation_energy_eV": 6.33, "bare_electron_affinity_eV": 4.85}, "fit": "1 cell of Ag₅SbS₄(010) on 4 of PbSe(111), with [100] along [11-2], in 65.4 Å² and 136 atoms; the film is strained by +1.3% and −3.4% in the plane and +1.7% along its normal", "values": {"valence_offset_eV": -1.59, "conduction_offset_eV": -0.26, "work_of_separation_J_per_m2": 0.32, "shortest_distance_across_A": 3.06, "interface_dipole_eV": 0.66, "alignment": "a broken gap (type III), with the lower conduction edge in Ag₅SbS₄ and the higher valence edge in PbSe"}, "standard_errors": {"valence_offset_eV": 0.2, "conduction_offset_eV": 0.2, "interface_dipole_eV": 0.2}, "definitions": {"valence_offset_eV": "The film's valence edge less the substrate's.", "conduction_offset_eV": "The film's conduction edge less the substrate's.", "work_of_separation_J_per_m2": "The energy to part the interface into two relaxed slabs, with the film still strained.", "shortest_distance_across_A": "The shortest distance between an atom of the substrate and one of the film.", "interface_dipole_eV": "How far joining raises the film's levels against the substrate's, from where a common vacuum level puts them.", "standard_errors": "Rough allowances for tied endings, a field in a slab, charge in r²SCAN's bands or a semimetal's gap on the k-mesh. They aren't statistical, and leave out the method's own error."}, "search": ["the learned potential PET-MAD, with D3's dispersion, relaxed 32 placings, and has a work of separation of 0.41 J/m² for this one", "PbSe(111) is made neutral by a partly filled outer plane, and ends, before relaxing and in 2 cells of its face, in Pb, Se₂ at 1.8 Å", "Ag₅SbS₄ ends, before relaxing and in one cell of its face, in S₂, Sb at 0.8 Å, Ag₃ at 1.3 Å, Ag₂ at 2.1 Å"], "other_endings": [], "bonding": "shortest distance across 3.06 Å (S–Pb, the film's atom first); contacts within 1.17 times their covalent radii and 0.7 Å of both atoms' shortest: Ag–Pb 1.5 per nm² at 3.36 Å", "structure": {"cell_A": [[-6.518, -3.763, 0.0], [4.345, -7.526, 0.0], [0.0, 0.0, 64.0]], "symbols": "Pb Se Se Pb Pb Se Se Pb Pb Se Se Pb Pb Se Se Pb Pb Se Se Pb Pb Se Se Pb Pb Se Se Pb Pb Se Se Pb Pb Se Se Pb Pb Se Se Pb Pb Se Se Pb Pb Se Se Pb Pb Se Se Pb Pb Se Se Pb S S Sb Ag Ag Ag Ag Ag S S S S Ag Ag Ag Ag Ag Sb S S S S Sb Ag Ag Ag Ag Ag S S S S Ag Ag Ag Ag Ag Sb S S S S Sb Ag Ag Ag Ag Ag S S S S Ag Ag Ag Ag Ag Sb S S S S Sb Ag Ag Ag Ag Ag S S S S Ag Ag Ag Ag Ag Sb S S", "substrate_atoms": 56, "positions_from_the_learned_potential_A": [[-0.1, -5.08, 6.67], [-2.11, -6.23, 8.16], [-0.09, -2.56, 8.05], [2.16, -3.78, 9.98], [-2.23, -3.79, 9.84], [0.05, -4.98, 11.74], [-4.4, -5.05, 11.67], [-2.17, -6.27, 13.48], [-0.0, -2.51, 13.48], [2.17, -3.76, 15.25], [-2.17, -3.76, 15.25], [-0.0, -5.02, 17.03], [-4.35, -5.02, 17.03], [-2.17, -6.27, 18.8], [-0.0, -2.51, 18.8], [2.17, -3.76, 20.58], [-2.17, -3.76, 20.58], [-0.0, -5.02, 22.35], [-4.35, -5.02, 22.35], [-2.17, -6.27, 24.12], [-0.0, -2.51, 24.12], [-4.31, -7.51, 25.88], [-2.24, -3.8, 25.84], [0.02, -5.0, 27.81], [-4.33, -5.07, 27.64], [-2.17, -6.3, 29.39], [-0.07, -2.56, 29.51], [-2.2, -3.73, 30.89], [-2.28, -1.32, 6.67], [0.06, -9.99, 8.16], [2.08, -6.32, 8.05], [-0.01, -0.01, 9.98], [-0.06, -7.55, 9.84], [2.23, -8.75, 11.74], [-2.22, -8.81, 11.67], [-0.0, -10.03, 13.48], [2.17, -6.27, 13.48], [-0.0, -0.0, 15.25], [-0.0, -7.53, 15.25], [2.17, -8.78, 17.03], [-2.17, -8.78, 17.03], [-0.0, -10.03, 18.8], [2.17, -6.27, 18.8], [-0.0, -0.0, 20.58], [-0.0, -7.53, 20.58], [2.17, -8.78, 22.35], [-2.17, -8.78, 22.35], [-4.35, -2.51, 24.12], [2.17, -6.27, 24.12], [-6.47, -3.75, 25.81], [-0.05, -7.56, 25.84], [-2.07, -1.2, 27.76], [-2.19, -8.75, 27.63], [-4.22, -2.44, 29.36], [2.09, -6.3, 29.44], [0.1, -7.54, 30.89], [-3.23, -6.84, 57.33], [-0.13, -5.06, 57.33], [-0.99, -7.16, 56.55], [1.99, -4.79, 56.03], [-3.87, -4.99, 55.86], [-1.42, -3.59, 55.86], [-1.65, -10.51, 54.68], [2.32, -8.27, 54.68], [0.43, -2.09, 54.63], [-3.5, -2.77, 54.62], [-1.36, -6.49, 54.12], [2.66, -5.92, 53.97], [0.08, -4.36, 53.53], [-3.93, -6.66, 53.52], [0.64, -7.15, 52.65], [-1.79, -8.54, 52.62], [0.02, -1.34, 52.3], [-3.11, -3.47, 52.19], [2.03, -8.84, 51.36], [-1.03, -10.59, 51.35], [0.06, -4.95, 50.98], [-3.41, -6.96, 50.98], [2.33, -5.36, 50.17], [-1.18, -6.79, 49.82], [-0.68, -2.98, 49.6], [-4.76, -5.35, 49.6], [1.49, -8.53, 48.83], [-1.01, -10.01, 48.82], [-2.79, -4.05, 48.4], [-0.29, -0.83, 48.23], [1.88, -4.6, 47.85], [-0.61, -7.81, 47.67], [-3.18, -6.24, 47.25], [-0.68, -4.77, 47.24], [-2.59, -9.12, 46.47], [1.49, -6.74, 46.47], [-3.36, -3.02, 46.25], [0.15, -1.6, 45.91], [-1.23, -10.72, 45.09], [2.23, -8.71, 45.09], [-3.2, -6.83, 44.72], [-0.15, -5.07, 44.72], [-0.93, -7.25, 43.9], [2.08, -4.9, 43.56], [-3.94, -4.86, 43.34], [-1.5, -3.47, 43.34], [-1.77, -10.42, 42.57], [2.25, -8.12, 42.56], [0.47, -2.17, 42.14], [-3.55, -2.72, 41.96], [-1.38, -6.48, 41.58], [2.64, -5.93, 41.41], [0.08, -4.36, 40.99], [-3.94, -6.65, 40.98], [0.67, -7.23, 40.21], [-1.77, -8.63, 40.21], [-0.1, -1.14, 39.99], [-3.1, -3.48, 39.64], [2.03, -8.84, 38.83], [-1.03, -10.59, 38.83], [0.06, -4.95, 38.46], [-3.41, -6.96, 38.45], [2.32, -5.34, 37.61], [-1.04, -7.02, 37.52], [-0.65, -2.82, 37.29], [-4.73, -5.23, 37.14], [1.46, -8.54, 36.34], [-1.1, -9.91, 36.36], [-2.74, -3.96, 35.86], [-0.27, -0.81, 35.69], [1.96, -4.56, 35.17], [-0.67, -7.72, 35.13], [-2.98, -6.32, 35.13], [-0.51, -4.67, 35.1], [-2.49, -9.21, 33.9], [1.54, -6.78, 34.06], [-3.74, -3.13, 33.82], [0.11, -1.57, 33.33], [-1.37, -10.77, 32.37], [2.11, -8.8, 32.71]], "relaxed_positions_A": [[-0.1, -5.08, 6.67], [-2.11, -6.23, 8.16], [-0.09, -2.56, 8.05], [2.16, -3.78, 9.98], [-2.23, -3.79, 9.84], [0.05, -4.98, 11.74], [-4.4, -5.05, 11.67], [-2.17, -6.27, 13.48], [0.0, -2.51, 13.48], [2.17, -3.76, 15.25], [-2.17, -3.76, 15.25], [0.0, -5.02, 17.03], [-4.35, -5.02, 17.03], [-2.17, -6.27, 18.8], [0.0, -2.51, 18.8], [2.17, -3.76, 20.58], [-2.17, -3.76, 20.58], [0.0, -5.02, 22.35], [-4.35, -5.02, 22.35], [-2.17, -6.27, 24.12], [0.0, -2.51, 24.12], [-4.35, -7.52, 25.91], [-2.23, -3.78, 25.89], [0.04, -4.99, 27.83], [-4.32, -5.03, 27.56], [-2.22, -6.31, 29.41], [-0.08, -2.56, 29.65], [-2.24, -3.79, 30.86], [-2.28, -1.32, 6.67], [0.06, -9.99, 8.16], [2.08, -6.32, 8.05], [-0.01, -0.01, 9.98], [-0.06, -7.55, 9.84], [2.23, -8.75, 11.74], [-2.22, -8.81, 11.67], [0.0, -10.03, 13.48], [2.17, -6.27, 13.48], [0.0, 0.0, 15.25], [0.0, -7.53, 15.25], [2.17, -8.78, 17.03], [-2.17, -8.78, 17.03], [0.0, -10.03, 18.8], [2.17, -6.27, 18.8], [0.0, 0.0, 20.58], [0.0, -7.53, 20.58], [2.17, -8.78, 22.35], [-2.17, -8.78, 22.35], [-4.35, -2.51, 24.12], [2.17, -6.27, 24.12], [-6.49, -3.75, 25.87], [-0.02, -7.54, 25.92], [-2.05, -1.2, 27.81], [-2.17, -8.76, 27.55], [-4.27, -2.46, 29.36], [2.08, -6.29, 29.5], [0.02, -7.53, 30.84], [-3.23, -6.84, 57.31], [-0.13, -5.06, 57.31], [-0.99, -7.16, 56.53], [1.99, -4.78, 56.01], [-3.86, -4.98, 55.83], [-1.42, -3.58, 55.84], [-1.65, -10.51, 54.66], [2.33, -8.26, 54.65], [0.44, -2.08, 54.61], [-3.5, -2.76, 54.6], [-1.36, -6.48, 54.1], [2.66, -5.91, 53.95], [0.08, -4.35, 53.51], [-3.93, -6.66, 53.5], [0.65, -7.14, 52.63], [-1.79, -8.54, 52.6], [0.02, -1.34, 52.28], [-3.11, -3.47, 52.17], [2.03, -8.83, 51.34], [-1.02, -10.59, 51.33], [0.06, -4.94, 50.96], [-3.4, -6.95, 50.96], [2.33, -5.36, 50.15], [-1.18, -6.78, 49.8], [-0.68, -2.98, 49.58], [-4.76, -5.35, 49.58], [1.49, -8.53, 48.81], [-1.0, -10.0, 48.8], [-2.79, -4.04, 48.38], [-0.29, -0.83, 48.21], [1.88, -4.59, 47.83], [-0.61, -7.81, 47.65], [-3.18, -6.24, 47.23], [-0.68, -4.76, 47.22], [-2.59, -9.11, 46.45], [1.49, -6.74, 46.45], [-3.35, -3.02, 46.23], [0.16, -1.59, 45.88], [-1.23, -10.71, 45.07], [2.23, -8.71, 45.07], [-3.2, -6.82, 44.7], [-0.15, -5.07, 44.7], [-0.93, -7.24, 43.88], [2.08, -4.9, 43.54], [-3.94, -4.86, 43.32], [-1.5, -3.47, 43.32], [-1.77, -10.41, 42.55], [2.25, -8.12, 42.54], [0.47, -2.16, 42.12], [-3.55, -2.71, 41.94], [-1.37, -6.47, 41.56], [2.65, -5.92, 41.39], [0.08, -4.35, 40.97], [-3.94, -6.64, 40.96], [0.67, -7.23, 40.19], [-1.77, -8.62, 40.19], [-0.1, -1.13, 39.97], [-3.1, -3.48, 39.62], [2.03, -8.83, 38.81], [-1.02, -10.59, 38.8], [0.06, -4.94, 38.44], [-3.4, -6.95, 38.43], [2.32, -5.33, 37.58], [-1.04, -7.03, 37.54], [-0.63, -2.84, 37.23], [-4.71, -5.26, 37.07], [1.52, -8.6, 36.21], [-1.09, -9.98, 36.24], [-2.72, -3.99, 35.86], [-0.25, -0.84, 35.66], [1.95, -4.53, 35.18], [-0.67, -7.72, 35.18], [-2.94, -6.33, 35.07], [-0.52, -4.65, 35.02], [-2.49, -9.2, 33.86], [1.55, -6.71, 34.02], [-3.66, -3.07, 33.81], [0.09, -1.6, 33.2], [-1.31, -10.78, 32.4], [2.08, -8.74, 32.75]], "largest_force_eV_per_A": 0.038}, "notes_on_the_results": {"warnings": ["PbSe's bare levels, and so the dipole, are those of its partly filled plane, and may be far from a real surface's. So may the line-up, where the crystals hardly bond.", "Spin–orbit coupling may close or invert PbSe's gap, so its edges may be out by a few tenths of an eV.", "In r²SCAN's narrower gaps the two crystals' bands overlap, so charge that passes between them may make the offsets too small.", "The comparison with measurements had no search of the whole zone, and took every spin–orbit shift from r²SCAN, so it doesn't test how the edges of PbSe are found here."]}, "run_times": ["structure search with the learned potential PET-MAD and D3 (136 atoms): 173 s on 16 vCPUs (Intel Xeon).", "r²SCAN+rVV10 potentials and edges of a bulk crystal in our DFT code, 2 runs (2 to 20 atoms): 4 to 12 s each on 16 vCPUs (AMD EPYC).", "HSE06 band edges of a bulk crystal in our DFT code (2 atoms): 6 s on 16 vCPUs (AMD EPYC).", "HSE06 band edges of a bulk crystal in our DFT code (20 atoms): 11 s on 60 vCPUs (AMD EPYC).", "r²SCAN+rVV10 relaxation of a slab in our DFT code, 3 runs (56 to 136 atoms): 77 to 341 s each on 16 vCPUs (AMD EPYC).", "r²SCAN+rVV10 single point of a slab in our DFT code, 3 runs (56 to 136 atoms): 102 to 1,359 s each on 16 vCPUs (AMD EPYC, Intel Xeon).", "HSE06 band edges of PbSe, at listed points and over the zone, in our DFT code (2 atoms): 9 s on 16 vCPUs (Intel Xeon).", "HSE06 band edges of PbSe over the zone, without and with spin–orbit coupling, each started from r²SCAN, in our DFT code (2 atoms): 41 s on 16 vCPUs (Intel Xeon).", "HSE06 band edges of Ag₅SbS₄, at listed points and over the zone, in our DFT code (20 atoms): 28 s on 16 vCPUs (AMD EPYC)."]}